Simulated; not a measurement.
{"material": "P-3m1 HfS₂(0001) on F-43m GaSb(110)", "family": "junctions of semiconductors and insulators", "design": {"substrate": "GaSb", "film": "HfS2", "fit": 1}, "method": "One abrupt interface between two stoichiometric slabs in vacuum, at 0 K, with the film strained to the substrate. Indices are on the axes of each space group's standard setting. Each crystal was relaxed beforehand in r²SCAN+rVV10 in VASP. The learned potential PET-MAD ranked its faces and endings, and with D3 chose the arrangement, and but for magnetic metals and some other magnets set the film's thinning and inner displacements and each slab's far face, which DFT holds as they are. r²SCAN+rVV10 in our DFT code (PAW, 480 eV, dipole correction) relaxed up to 6 Å on each side of the interface, and the same atoms of each slab alone, for up to three pairs of endings. The values are those of the pair with the highest work of separation less the cost of its two cuts, which is the potential's less what the bare slabs gain in DFT. Band edges are those of the unstrained bulk crystals in HSE06, plus any spin–orbit shift from r²SCAN in VASP, lined up by the atoms' potentials in each slab's middle, and followed to the interface along any field there.", "check_against_measurements": {"summary": "The valence offsets were compared with published measurements on 103 pairs, whatever face was measured, and the conduction offsets on 40, many of them derived from measured gaps. They were 0.91 and 0.93 eV off (root mean square). Half of the valence offsets were within 0.38 eV, but 19 missed by over 1 eV, and the worst by 3.9 eV. Sorted afterwards, those with a face that is said to be made neutral by a partly filled plane, or with a warning of a field, did no better than predicting no change, and those with a gap of over 6 eV were about 1.2 eV off. The work and the dipole are unchecked. About a fifth of the library was added after this comparison: most of its magnets, ordered alloys and semimetals, every crystal of over 24 atoms, and those with Pr, Nd or a noble gas.", "properties": {"valence offset": {"bar": "missed, with a mean error in a change of 0.92 eV, against a bar of 0.35 and 1.76 for predicting no change", "least_change_taken_as_resolved": "0.95 eV"}, "conduction offset": {"bar": "missed, with a mean error in a change of 0.70 eV, against a bar of 0.35 and 1.42 for predicting no change", "least_change_taken_as_resolved": "0.95 eV"}}}, "known_limit": "Our DFT code often warns that a k-mesh, which is shifted off Γ, lacks the crystal's symmetry. For 107 bulk crystals with that warning, the HSE06 gaps were within 0.1 eV of VASP's. Its effect on the slabs is untested.", "warnings": ["Nothing tests how far the two crystals would react in time, or whether this interface could be grown. Other faces, endings or oxygen contents can give very different values."], "substrate": {"formula": "GaSb", "space_group": "F-43m", "lattice_lengths_A": [6.11, 6.11, 6.11], "face": "(110)", "cells_in_the_ending": 1, "outer_planes_before_relaxing": "GaSb, GaSb at 2.2 Å", "on_the_relaxed_bare_face": "each element's outermost atom lies at a depth of 0.0 Å for Sb and 0.8 Å for Ga", "hse06_gap_eV": 0.61, "r2scan_rvv10_gap_without_spin_orbit_coupling_eV": 0.49, "spin_orbit_coupling_included": true, "bare_ionisation_energy_eV": 4.56, "bare_electron_affinity_eV": 3.95}, "film": {"formula": "HfS2", "space_group": "P-3m1", "lattice_lengths_A": [3.63, 3.63, 5.885], "face": "(0001)", "cells_in_the_ending": 1, "outer_planes_before_relaxing": "S, Hf at 1.4 Å, S at 2.9 Å", "on_the_relaxed_bare_face": "each element's outermost atom lies at a depth of 0.0 Å for S and 1.5 Å for Hf", "note": "The lattice lengths are the unstrained crystal's, and the bare levels the strained film's.", "hse06_gap_eV": 1.85, "r2scan_rvv10_gap_without_spin_orbit_coupling_eV": 1.33, "spin_orbit_coupling_included": true, "bare_ionisation_energy_eV": 6.65, "bare_electron_affinity_eV": 4.81}, "fit": "10 cells of HfS₂(0001) on 4 of GaSb(110), with [1-100] along [001], in 105.6 Å² and 208 atoms; the film is strained by −2.8% and −4.8% in the plane and +3.6% along its normal", "values": {"valence_offset_eV": -1.39, "conduction_offset_eV": -0.16, "work_of_separation_J_per_m2": 0.23, "shortest_distance_across_A": 3.49, "interface_dipole_eV": 0.7, "alignment": "staggered (type II), with the lower conduction edge in HfS₂ and the higher valence edge in GaSb"}, "standard_errors": {}, "definitions": {"valence_offset_eV": "The film's valence edge less the substrate's.", "conduction_offset_eV": "The film's conduction edge less the substrate's.", "work_of_separation_J_per_m2": "The energy to part the interface into two relaxed slabs, with the film still strained.", "shortest_distance_across_A": "The shortest distance between an atom of the substrate and one of the film.", "interface_dipole_eV": "How far joining raises the film's levels against the substrate's, from where a common vacuum level puts them."}, "search": ["the learned potential PET-MAD, with D3's dispersion, relaxed 32 placings, and has a work of separation of 0.29 J/m² for this one", "GaSb ends, before relaxing and in one cell of its face, in GaSb, GaSb at 2.2 Å", "HfS₂ ends, before relaxing and in one cell of its face, in S, Hf at 1.4 Å, S at 2.9 Å"], "other_endings": [], "bonding": "shortest distance across 3.49 Å (S–Sb, the film's atom first); contacts within 1.17 times their covalent radii and 0.7 Å of both atoms' shortest: none", "structure": {"cell_A": [[0.0, 6.11, 0.0], [-17.281, 0.0, 0.0], [0.0, 0.0, 60.48]], "symbols": "Ga Sb Ga Sb Ga Sb Ga Sb Ga Sb Ga Sb Ga Sb Ga Sb Ga Sb Ga Sb Ga Sb Ga Sb Ga Sb Ga Sb Ga Sb Ga Sb Ga Sb Ga Sb Ga Sb Ga Sb Ga Sb Ga Sb Ga Sb Ga Sb Ga Sb Ga Sb Ga Sb Ga Sb Ga Sb Ga Sb Ga Sb Ga Sb Ga Sb Ga Sb Ga Sb Ga Sb Ga Sb Ga Sb Ga Sb Ga Sb Ga Sb Ga Sb Ga Sb Ga Sb S Hf S S Hf S S Hf S S Hf S S Hf S S Hf S S Hf S S Hf S S Hf S S Hf S S Hf S S Hf S S Hf S S Hf S S Hf S S Hf S S Hf S S Hf S S Hf S S Hf S S Hf S S Hf S S Hf S S Hf S S Hf S S Hf S S Hf S S Hf S S Hf S S Hf S S Hf S S Hf S S Hf S S Hf S S Hf S S Hf S S Hf S S Hf S S Hf S S Hf S", "substrate_atoms": 88, "positions_from_the_learned_potential_A": [[-8.65, 0.46, 7.85], [-10.81, 1.74, 7.07], [-10.8, 3.03, 9.41], [-8.64, 4.57, 9.54], [-12.96, 0.01, 11.68], [-10.8, 1.55, 11.65], [-10.8, 3.05, 13.83], [-12.96, 4.58, 13.83], [-12.96, 0.0, 15.99], [-10.8, 1.53, 15.99], [-10.8, 3.05, 18.15], [-12.96, 4.58, 18.15], [-12.96, 0.0, 20.31], [-10.8, 1.53, 20.31], [-10.8, 3.05, 22.47], [-12.96, 4.58, 22.47], [-12.96, 0.0, 24.63], [-10.8, 1.54, 24.64], [-10.81, 3.0, 26.89], [-12.97, 4.55, 26.78], [-12.97, 0.41, 28.51], [-10.8, 1.71, 29.2], [-4.33, 0.46, 7.85], [-6.49, 1.74, 7.07], [-6.48, 3.03, 9.41], [-4.32, 4.57, 9.54], [-8.64, 0.01, 11.68], [-6.48, 1.55, 11.65], [-6.48, 3.05, 13.83], [-8.64, 4.58, 13.83], [-8.64, 0.0, 15.99], [-6.48, 1.53, 15.99], [-6.48, 3.05, 18.15], [-8.64, 4.58, 18.15], [-8.64, 0.0, 20.31], [-6.48, 1.53, 20.31], [-6.48, 3.05, 22.47], [-8.64, 4.58, 22.47], [-8.64, 0.0, 24.63], [-6.48, 1.54, 24.64], [-6.49, 3.0, 26.89], [-8.64, 4.54, 26.76], [-8.64, 0.41, 28.48], [-6.48, 1.71, 29.22], [-0.01, 0.46, 7.85], [-2.17, 1.74, 7.07], [-2.16, 3.03, 9.41], [-17.28, 4.57, 9.54], [-4.32, 0.01, 11.68], [-2.16, 1.55, 11.65], [-2.16, 3.05, 13.83], [-4.32, 4.58, 13.83], [-4.32, 0.0, 15.99], [-2.16, 1.53, 15.99], [-2.16, 3.05, 18.15], [-4.32, 4.58, 18.15], [-4.32, 0.0, 20.31], [-2.16, 1.53, 20.31], [-2.16, 3.05, 22.47], [-4.32, 4.58, 22.47], [-4.32, 0.01, 24.63], [-2.16, 1.55, 24.64], [-2.17, 2.99, 26.89], [-4.32, 4.54, 26.76], [-4.33, 0.42, 28.46], [-2.18, 1.71, 29.23], [-12.97, 0.46, 7.85], [-15.13, 1.74, 7.07], [-15.12, 3.03, 9.41], [-12.96, 4.57, 9.54], [-17.28, 0.01, 11.68], [-15.12, 1.55, 11.65], [-15.12, 3.05, 13.83], [0.0, 4.58, 13.83], [0.0, 0.0, 15.99], [-15.12, 1.53, 15.99], [-15.12, 3.05, 18.15], [0.0, 4.58, 18.15], [0.0, 0.0, 20.31], [-15.12, 1.53, 20.31], [-15.12, 3.05, 22.47], [0.0, 4.58, 22.47], [-0.0, 0.0, 24.63], [-15.12, 1.54, 24.64], [-15.12, 3.0, 26.89], [-0.01, 4.54, 26.76], [-0.02, 0.42, 28.48], [-15.14, 1.71, 29.21], [-0.75, 1.18, 53.41], [-16.3, 2.21, 51.9], [-16.3, 0.18, 50.41], [-0.74, 1.2, 47.36], [-16.29, 2.23, 45.86], [-16.29, 0.21, 44.35], [-0.74, 1.2, 41.26], [-16.29, 2.23, 39.76], [-16.29, 0.21, 38.26], [-0.74, 1.23, 35.26], [-16.3, 2.27, 33.77], [-16.3, 0.25, 32.25], [-4.2, 1.18, 53.41], [-2.47, 2.21, 51.9], [-2.47, 0.18, 50.41], [-4.2, 1.2, 47.36], [-2.47, 2.23, 45.86], [-2.47, 0.21, 44.35], [-4.2, 1.2, 41.26], [-2.47, 2.23, 39.76], [-2.47, 0.21, 38.26], [-4.2, 1.23, 35.26], [-2.47, 2.26, 33.77], [-2.48, 0.23, 32.27], [-2.47, 4.23, 53.41], [-0.74, 5.27, 51.9], [-0.74, 3.23, 50.41], [-2.47, 4.26, 47.36], [-0.74, 5.29, 45.86], [-0.74, 3.26, 44.35], [-2.47, 4.26, 41.26], [-0.74, 5.29, 39.76], [-0.74, 3.26, 38.26], [-2.47, 4.29, 35.26], [-0.74, 5.31, 33.76], [-0.74, 3.29, 32.25], [-7.66, 1.18, 53.41], [-5.93, 2.21, 51.9], [-5.93, 0.18, 50.41], [-7.65, 1.2, 47.36], [-5.93, 2.23, 45.86], [-5.93, 0.21, 44.35], [-7.65, 1.2, 41.26], [-5.93, 2.23, 39.76], [-5.93, 0.21, 38.26], [-7.65, 1.24, 35.25], [-5.93, 2.26, 33.77], [-5.92, 0.23, 32.27], [-5.93, 4.23, 53.41], [-4.2, 5.27, 51.9], [-4.2, 3.23, 50.41], [-5.93, 4.26, 47.36], [-4.2, 5.29, 45.86], [-4.2, 3.26, 44.35], [-5.93, 4.26, 41.26], [-4.2, 5.29, 39.76], [-4.2, 3.26, 38.26], [-5.93, 4.29, 35.26], [-4.2, 5.31, 33.78], [-4.2, 3.29, 32.25], [-11.11, 1.18, 53.41], [-9.39, 2.21, 51.9], [-9.38, 0.18, 50.41], [-11.11, 1.2, 47.36], [-9.38, 2.23, 45.86], [-9.38, 0.21, 44.35], [-11.11, 1.2, 41.26], [-9.38, 2.23, 39.76], [-9.38, 0.21, 38.26], [-11.11, 1.24, 35.26], [-9.38, 2.27, 33.77], [-9.38, 0.25, 32.25], [-9.39, 4.23, 53.41], [-7.66, 5.27, 51.9], [-7.66, 3.23, 50.41], [-9.38, 4.26, 47.36], [-7.65, 5.29, 45.86], [-7.65, 3.26, 44.35], [-9.38, 4.26, 41.26], [-7.65, 5.29, 39.76], [-7.65, 3.26, 38.26], [-9.39, 4.3, 35.25], [-7.66, 5.32, 33.76], [-7.66, 3.29, 32.25], [-14.57, 1.18, 53.41], [-12.84, 2.21, 51.9], [-12.84, 0.18, 50.41], [-14.57, 1.2, 47.36], [-12.84, 2.23, 45.86], [-12.84, 0.21, 44.35], [-14.57, 1.2, 41.26], [-12.84, 2.23, 39.76], [-12.84, 0.21, 38.26], [-14.57, 1.24, 35.26], [-12.84, 2.28, 33.78], [-12.84, 0.25, 32.24], [-12.84, 4.23, 53.41], [-11.11, 5.27, 51.9], [-11.11, 3.23, 50.41], [-12.84, 4.26, 47.36], [-11.11, 5.29, 45.86], [-11.11, 3.26, 44.35], [-12.84, 4.26, 41.26], [-11.11, 5.29, 39.76], [-11.11, 3.26, 38.26], [-12.84, 4.31, 35.26], [-11.11, 5.33, 33.75], [-11.11, 3.3, 32.27], [-16.3, 4.23, 53.41], [-14.57, 5.27, 51.9], [-14.57, 3.23, 50.41], [-16.29, 4.26, 47.36], [-14.57, 5.29, 45.86], [-14.57, 3.26, 44.35], [-16.29, 4.26, 41.26], [-14.57, 5.29, 39.76], [-14.57, 3.26, 38.26], [-16.29, 4.3, 35.26], [-14.57, 5.33, 33.76], [-14.57, 3.3, 32.27]], "relaxed_positions_A": [[-8.65, 0.46, 7.85], [-10.81, 1.74, 7.07], [-10.8, 3.03, 9.41], [-8.64, 4.57, 9.54], [-12.96, 0.01, 11.68], [-10.8, 1.55, 11.65], [-10.8, 3.05, 13.83], [-12.96, 4.58, 13.83], [-12.96, 0.0, 15.99], [-10.8, 1.53, 15.99], [-10.8, 3.05, 18.15], [-12.96, 4.58, 18.15], [-12.96, 0.0, 20.31], [-10.8, 1.53, 20.31], [-10.8, 3.05, 22.47], [-12.96, 4.58, 22.47], [-12.96, 0.01, 24.62], [-10.8, 1.54, 24.63], [-10.81, 3.01, 26.85], [-12.96, 4.54, 26.76], [-12.97, 0.42, 28.46], [-10.81, 1.71, 29.17], [-4.33, 0.46, 7.85], [-6.49, 1.74, 7.07], [-6.48, 3.03, 9.41], [-4.32, 4.57, 9.54], [-8.64, 0.01, 11.68], [-6.48, 1.55, 11.65], [-6.48, 3.05, 13.83], [-8.64, 4.58, 13.83], [-8.64, 0.0, 15.99], [-6.48, 1.53, 15.99], [-6.48, 3.05, 18.15], [-8.64, 4.58, 18.15], [-8.64, 0.0, 20.31], [-6.48, 1.53, 20.31], [-6.48, 3.05, 22.47], [-8.64, 4.58, 22.47], [-8.64, 0.0, 24.62], [-6.48, 1.54, 24.63], [-6.49, 3.0, 26.84], [-8.64, 4.54, 26.76], [-8.64, 0.43, 28.46], [-6.48, 1.74, 29.18], [-0.01, 0.46, 7.85], [-2.17, 1.74, 7.07], [-2.16, 3.03, 9.41], [-17.28, 4.57, 9.54], [-4.32, 0.01, 11.68], [-2.16, 1.55, 11.65], [-2.16, 3.05, 13.83], [-4.32, 4.58, 13.83], [-4.32, 0.0, 15.99], [-2.16, 1.53, 15.99], [-2.16, 3.05, 18.15], [-4.32, 4.58, 18.15], [-4.32, 0.0, 20.31], [-2.16, 1.53, 20.31], [-2.16, 3.05, 22.47], [-4.32, 4.58, 22.47], [-4.32, 0.0, 24.62], [-2.16, 1.53, 24.63], [-2.16, 3.0, 26.84], [-4.32, 4.54, 26.76], [-4.33, 0.43, 28.45], [-2.17, 1.75, 29.18], [-12.97, 0.46, 7.85], [-15.13, 1.74, 7.07], [-15.12, 3.03, 9.41], [-12.96, 4.57, 9.54], [-17.28, 0.01, 11.68], [-15.12, 1.55, 11.65], [-15.12, 3.05, 13.83], [0.0, 4.58, 13.83], [0.0, 0.0, 15.99], [-15.12, 1.53, 15.99], [-15.12, 3.05, 18.15], [0.0, 4.58, 18.15], [0.0, 0.0, 20.31], [-15.12, 1.53, 20.31], [-15.12, 3.05, 22.47], [0.0, 4.58, 22.47], [-0.0, 0.0, 24.62], [-15.12, 1.54, 24.63], [-15.12, 3.01, 26.85], [-0.01, 4.54, 26.76], [-0.02, 0.43, 28.46], [-15.13, 1.72, 29.17], [-0.75, 1.18, 53.41], [-16.3, 2.21, 51.91], [-16.3, 0.18, 50.41], [-0.74, 1.2, 47.36], [-16.29, 2.23, 45.86], [-16.29, 0.21, 44.36], [-0.74, 1.2, 41.26], [-16.29, 2.23, 39.76], [-16.29, 0.21, 38.26], [-0.74, 1.24, 35.29], [-16.29, 2.28, 33.8], [-16.31, 0.25, 32.29], [-4.2, 1.18, 53.41], [-2.47, 2.21, 51.91], [-2.47, 0.18, 50.41], [-4.2, 1.2, 47.36], [-2.47, 2.23, 45.86], [-2.47, 0.21, 44.36], [-4.2, 1.2, 41.26], [-2.47, 2.23, 39.76], [-2.47, 0.21, 38.26], [-4.2, 1.24, 35.3], [-2.47, 2.26, 33.81], [-2.48, 0.23, 32.31], [-2.47, 4.24, 53.41], [-0.75, 5.27, 51.91], [-0.74, 3.24, 50.41], [-2.47, 4.26, 47.36], [-0.74, 5.29, 45.86], [-0.74, 3.26, 44.36], [-2.47, 4.26, 41.26], [-0.74, 5.29, 39.76], [-0.74, 3.26, 38.26], [-2.47, 4.29, 35.3], [-0.74, 5.32, 33.8], [-0.74, 3.3, 32.3], [-7.66, 1.18, 53.41], [-5.93, 2.21, 51.91], [-5.93, 0.18, 50.41], [-7.65, 1.2, 47.36], [-5.93, 2.23, 45.86], [-5.93, 0.21, 44.36], [-7.65, 1.2, 41.26], [-5.93, 2.23, 39.76], [-5.93, 0.21, 38.26], [-7.66, 1.24, 35.29], [-5.93, 2.27, 33.81], [-5.92, 0.24, 32.3], [-5.93, 4.24, 53.41], [-4.2, 5.27, 51.91], [-4.2, 3.24, 50.41], [-5.93, 4.26, 47.36], [-4.2, 5.29, 45.86], [-4.2, 3.26, 44.36], [-5.93, 4.26, 41.26], [-4.2, 5.29, 39.76], [-4.2, 3.26, 38.26], [-5.93, 4.29, 35.3], [-4.2, 5.31, 33.81], [-4.2, 3.29, 32.3], [-11.11, 1.18, 53.41], [-9.39, 2.21, 51.91], [-9.39, 0.18, 50.41], [-11.11, 1.2, 47.36], [-9.38, 2.23, 45.86], [-9.38, 0.21, 44.36], [-11.11, 1.2, 41.26], [-9.38, 2.23, 39.76], [-9.38, 0.21, 38.26], [-11.11, 1.24, 35.28], [-9.39, 2.28, 33.8], [-9.37, 0.25, 32.28], [-9.39, 4.24, 53.41], [-7.66, 5.27, 51.91], [-7.66, 3.24, 50.41], [-9.38, 4.26, 47.36], [-7.65, 5.29, 45.86], [-7.65, 3.26, 44.36], [-9.38, 4.26, 41.26], [-7.65, 5.29, 39.76], [-7.65, 3.26, 38.26], [-9.39, 4.31, 35.29], [-7.66, 5.32, 33.8], [-7.65, 3.3, 32.3], [-14.57, 1.18, 53.41], [-12.84, 2.21, 51.91], [-12.84, 0.18, 50.41], [-14.57, 1.2, 47.36], [-12.84, 2.23, 45.86], [-12.84, 0.21, 44.36], [-14.57, 1.2, 41.26], [-12.84, 2.23, 39.76], [-12.84, 0.21, 38.26], [-14.56, 1.24, 35.28], [-12.84, 2.29, 33.79], [-12.84, 0.25, 32.27], [-12.84, 4.24, 53.41], [-11.11, 5.27, 51.91], [-11.11, 3.24, 50.41], [-12.84, 4.26, 47.36], [-11.11, 5.29, 45.86], [-11.11, 3.26, 44.36], [-12.84, 4.26, 41.26], [-11.11, 5.29, 39.76], [-11.11, 3.26, 38.26], [-12.84, 4.31, 35.28], [-11.11, 5.33, 33.78], [-11.11, 3.3, 32.3], [-16.3, 4.24, 53.41], [-14.57, 5.27, 51.91], [-14.57, 3.24, 50.41], [-16.3, 4.26, 47.36], [-14.57, 5.29, 45.86], [-14.57, 3.26, 44.36], [-16.3, 4.26, 41.26], [-14.57, 5.29, 39.76], [-14.57, 3.26, 38.26], [-16.29, 4.3, 35.29], [-14.57, 5.33, 33.78], [-14.57, 3.3, 32.3]], "largest_force_eV_per_A": 0.024}, "notes_on_the_results": {"warnings": ["In the slab of HfS₂, the elements' potentials have shifted from the bulk's by amounts that differ by 0.38 eV, and their mean places its edges."]}, "run_times": ["structure search with the learned potential PET-MAD and D3 (208 atoms): 247 s on 16 vCPUs (AMD EPYC).", "r²SCAN+rVV10 potentials and edges of a bulk crystal in our DFT code, 2 runs (2 to 3 atoms): 4 to 5 s each on 16 vCPUs (AMD EPYC).", "HSE06 band edges of a bulk crystal in our DFT code, 2 runs (2 to 3 atoms): 8 s each on 16 vCPUs (AMD EPYC).", "r²SCAN+rVV10 relaxation of a slab in our DFT code (208 atoms): 711 s on 60 vCPUs (Intel Xeon).", "r²SCAN+rVV10 single point of a slab in our DFT code (208 atoms): 393 s on 60 vCPUs (Intel Xeon).", "r²SCAN+rVV10 relaxation of a slab in our DFT code, 2 runs (88 to 120 atoms): 141 to 200 s each on 16 vCPUs (Intel Xeon).", "r²SCAN+rVV10 single point of a slab in our DFT code, 2 runs (88 to 120 atoms): 114 to 138 s each on 16 vCPUs (AMD EPYC, Intel Xeon)."]}